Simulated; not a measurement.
{"property": "local vibrational modes of a defect", "host": "silicon", "formula": "Si", "defect": "B on a site of Si paired with an interstitial Mn", "symbol": "B_Si–Mn_i", "charge": "+1", "space_group_of_the_host": "Fd-3m", "series": ["Local modes of B on a site of Si paired with another defect, in silicon", "Local modes of B_Si–Mn_i in silicon, by charge", "Local modes of B_Si–Mn_i(+1) across hosts"], "method": "Every value is calculated by DFT, and not measured, in the plane-wave PAW program VASP 6.6.1, and is in the meta-GGA r²SCAN unless it's under another method's name. The cell has 216 sites, on the lattice of r²SCAN in our DFT code, with one mean-value k-point, a cutoff of 500 eV and the PAW files B_GW, Mn_pv and Si. Its charge has a uniform background, and its forces no correction for that. Each run began with a rough one in PBEsol, from neutral atoms, whose mismatch in charge can set off a BRMIX warning there. The form and spin that it starts from were the lowest at this charge in HSE06, in a search of many sites, shapes and spins in our DFT code, on an earlier build, in which this charge is stable for some Fermi levels. That leaves out states whose carrier spreads into the host's bands. Such a search misses a lower form in about 4% of cases. r²SCAN relaxed that start, and moved the light atom (B#1) by ±0.02 Å along three axes. The other force constants began as the perfect supercell's in r²SCAN, with guessed springs for new bonds. Those that a local mode needs were then calculated, by further moves along it, until at least 95% of it lay along calculated moves. That analysis is by our own code. To compare methods, r²SCAN, the screened hybrid HSE06 and the GGAs PBEsol and RPBE were each set to relax the defect in a cell of 64 sites with one k-point, and to move it there along the highest of those modes, up to three (only the highest of a degenerate set), allowing for a small change in their shape. All keep that one lattice. Each method's own would change its values. There is no dispersion term, spin–orbit coupling, temperature or zero-point expansion of the lattice.", "lab_check": "For modes of heavier atoms, r²SCAN passed a check against 45 measured lines in semiconductors, with none in an oxide. It found no mode for one. Its harmonic values of the rest were 2.0% off on average and 9% at worst, and its changes between defects in one host were 8% off, with the right sign in 269 of the 270 that were over 3%. HSE06 was about 2% off, and PBEsol and RPBE 3 to 4% too low. Over both H and heavier atoms, 45 isotope shifts were 4.6% off. Most of the measured lines were read in abstracts, reviews and tables, and no mode in a gap of the host's bands was among them.", "known_error": "In four defects in silicon, a 2×2×2 k-mesh changed the local modes in this cell by at most 1.3%. But it changed the two of H beside Pt by 6% and 25%, and H beside Ag didn't converge on it, so a defect with a deep level and a soft bond can be much further off. Harder PAW files at 950 eV changed 115 defects' modes by 0.5% on average and 7% at most. Moving every atom changed three defects' by at most 0.2%. A mode near a band's edge can count as local in one cell and not in another, and one can be missed if it's weakly localised, above all in a gap, or if it lies mostly on a displaced neighbour. Under 1,000 cm⁻¹ HSE06's values, which come from its forces, are now and then rough. ", "definitions": "A local mode here lies outside the perfect crystal's phonon bands (over 1% above their top, or in a gap and 2.5% clear of them), and has at least 30% of its kinetic energy on the light atoms and their neighbours. The defect's other atoms may have modes of their own, which are given apart, and only where they were calculated and lie over 2% above the bands. The point group is that of the atoms within about 3 Å of the defect, to 0.05 Å. Modes that it makes degenerate are given as one, at their mean, since the cell's shape and its k-points can split them, and can lower the point group too. Wavenumbers are harmonic unless they're called anharmonic, and are for each element's commonest isotope. Whether a mode shows in infrared absorption or Raman scattering isn't calculated. A light atom's force constants and own wavenumbers are with every other atom held, along its three principal axes, and aren't lines of a spectrum. Its quartiles are those of the wavenumbers among which its kinetic energy along that axis is shared once all atoms move. Inside the host's bands these are rough, since they rest mostly on the perfect crystal's force constants, and are no sharp lines. A small v is a vacancy.", "structure_in_r²SCAN": {"shape": "One B lies on a 4-fold site of Si, with 4 Si at 2.09 to 2.17 Å and 1 Mn at 2.19 Å. One Mn lies between the sites, with 1 B at 2.19 Å and 9 Si at 2.47 to 2.82 Å. Those two atoms are 2.19 Å apart.", "point_group": "C3v", "atoms_Å": {"B#1": "0.000 0.000 0.000", "Si#2": "1.208 -1.212 -1.209", "Si#3": "1.321 1.216 1.220", "Si#4": "-1.218 -1.322 1.218", "Si#5": "-1.220 1.216 -1.321", "Mn#6": "-1.265 1.266 1.266"}, "largest_force_left_eV/Å": 0.01}, "electrons_in_r²SCAN": {"net_spin_μB": 5, "moments_in_the_atoms'_spheres_μB": {"Mn#6": 3.73}, "least_gap_within_one_spin_at_the_k_point_eV": 0.69, "energies_of_other_net_spins_above_it_unrelaxed_with_64_sites_and_one_k_point_eV": {"3 μB": 0.65, "7 μB": 1.31}}, "top_of_the_host's_phonon_bands_in_r²SCAN": "519 cm⁻¹, from the force constants of a perfect cell of 216 sites.", "local_modes": [{"r²SCAN_wavenumber_cm⁻¹": 654, "degeneracy": 1, "lies": "26% above the host's phonon bands", "shares_of_its_kinetic_energy": {"B#1": 0.88, "Si#2": 0.09}, "moves_for_a_longest_of_1": {"B#1": "-0.57 0.58 0.57", "Si#2": "0.11 -0.12 -0.11", "Mn#6": "0.03 -0.03 -0.03"}, "changes_of_bonds_with_those_moves": {"B#1–Si#2": 1.2, "B#1–Si#3": -0.33, "B#1–Si#5": -0.33, "B#1–Si#4": -0.31, "B#1–Mn#6": -1.06}, "direction_of_B#1's_move": "1° from a ⟨111⟩ direction", "isotopes_in_r²SCAN": [{"change": "¹⁰B in place of ¹¹B at B#1", "wavenumber_cm⁻¹": 682, "shift_cm⁻¹": 28.2}, {"change": "³⁰Si in place of ²⁸Si at Si#2", "wavenumber_cm⁻¹": 652, "shift_cm⁻¹": -1.8}], "by_method_with_64_sites_and_one_k_point_cm⁻¹": {"r²SCAN": 660, "HSE06": 680, "PBEsol": 645, "RPBE": 654}, "methods'_range_as_%_of_their_mean": 5.3}], "light_atoms_in_r²SCAN": [{"atom": "B#1", "neighbours_Å": {"Si#2": 2.095, "Si#3": 2.171, "Si#5": 2.171, "Si#4": 2.171, "Mn#6": 2.192}, "principal_axes": [{"axis": "-0.57 0.58 0.57", "force_constant_eV/Å²": 15.6, "own_wavenumber_cm⁻¹": 621, "quartiles_cm⁻¹": [650, 650, 650]}, {"axis": "0.71 0.00 0.71", "force_constant_eV/Å²": 8.66, "own_wavenumber_cm⁻¹": 462, "quartiles_cm⁻¹": [420, 510, 520]}, {"axis": "-0.41 -0.81 0.41", "force_constant_eV/Å²": 8.53, "own_wavenumber_cm⁻¹": 459, "quartiles_cm⁻¹": [410, 510, 520]}]}], "bonds_by_method_with_64_sites_and_one_k_point_Å": {"mean from B#1 to Si#2, Si#3, Si#5 and Si#4": {"r²SCAN": 2.157, "HSE06": 2.159, "PBEsol": 2.132, "RPBE": 2.144}}, "host_crystal": {"primitive_cell_Å": ["0.0000 2.7221 -2.7221", "-2.7221 -2.7221 0.0000", "0.0000 2.7221 2.7221"], "supercell_matrices": {"216 sites": [[-3, -6, -3], [-3, 0, 3], [-3, 0, -3]], "64 sites": [[-2, -4, -2], [-2, 0, 2], [-2, 0, -2]]}}, "run_times": ["r²SCAN relaxation, force constants and local modes, in VASP, in the main cell (217 atoms): 17,656 s on 32 vCPUs (AMD EPYC).", "r²SCAN relaxation and displacements, in VASP, in the small cell (65 atoms): 354 s on 16 vCPUs (AMD EPYC).", "HSE06 relaxation and displacements, in VASP, in the small cell (65 atoms): 1,891 s on 32 vCPUs (AMD EPYC).", "PBEsol relaxation and displacements, in VASP, in the small cell (65 atoms): 284 s on 16 vCPUs (AMD EPYC).", "RPBE relaxation and displacements, in VASP, in the small cell (65 atoms): 148 s on 16 vCPUs (AMD EPYC).", "r²SCAN single point at another spin, in VASP, in the small cell, 2 runs (65 atoms): 72 to 164 s each on 16 vCPUs (AMD EPYC)."]}